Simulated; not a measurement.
{"subject": "Segregation of Ru to the Σ3 (112)[1-10] symmetric tilt boundary of Rh (fcc)", "series": ["Guests at the Σ3 (112)[1-10] symmetric tilt boundary of Rh (fcc), in which the guest changes", "Ru at the grain boundaries of Rh (fcc), in which the boundary changes", "Ru at the Σ3 (112)[1-10] symmetric tilt boundary of fcc metals, in which the host changes"], "method": "Plane-wave PAW r²SCAN, at a cutoff of 450 eV, with no spin–orbit coupling, zero-point energy or entropy. The periodic cell has 128 sites and one guest for every 0.71 nm² of the boundary, 8.5 Å from its images. Its size is fixed, and its second boundary, whose atoms are held, is 12.6 Å away. The learned potential PET-MAD proposed forms at the boundary from 20 starts. r²SCAN relaxed 5 of those forms, mostly the likeliest to be lowest. The perfect crystal, in a cell of 108 sites, was searched likewise. The starts had the guest both on sites and in holes, and an atom that it replaces goes to the perfect crystal. A guest beside a vacancy wasn't tried, and a large one may lie lower there. Relaxations ran to 0.015 eV/Å, looser than the program's default, on 5 k-points with a Gaussian smearing of 0.25 eV. Each energy is a single point on 33 k-points, at a smearing of 0.15 eV, with a search for lower electronic states, extrapolated to no smearing. In those the program solves a few k-points and interpolates to the rest, which isn't its default, and the search's trials take a coarser mesh. The other cells' meshes are about as dense. The other methods are such single points on r²SCAN's lowest structures, scaled to their own volume of Rh: PBEsol (360 eV, lengths × 0.9943) and RPBE (360 eV, lengths × 1.0142). Neighbours are an element's atoms up to 1.25 times as far as its nearest. A segregation energy is a form's energy less that of the guest's lowest form in the perfect crystal, so a negative one means that the boundary binds it. Whether the guest would dissolve or precipitate isn't tested.", "known_errors": "In our tests on 14 cases in metals, twice the area moved the lowest segregation energy by 0.04 eV on average (6% of the mean size, and at most 0.20 eV), and the change in the work of separation by 0.05 eV on average (5% of the mean size, and at most 0.39 eV). Harder searches on other potentials found a form over 0.05 eV lower, in the bulk or at the boundary, in none of 40 random cases, and on the faces in 1 of 40.", "lab_check": "This sort missed its lab check, of segregation energies in metals. Differences between guests' enthalpies in one metal were off by 0.43 eV, or 139% of their measured size. The median of three of our higher-energy boundaries stood for a polycrystal. Ours is the lowest site's energy at 0 K, while a measurement is made hot, and averages over many sites.", "clean_boundary": {"method": "r²SCAN", "crystal": "fcc", "sigma": 3, "disorientation_deg": 60.0, "energy_J_m2": 0.969, "excess_volume_A": 0.21, "work_of_separation_J_m2": 4.25, "roomiest_hole_radius_A": 2.03, "roomiest_hole_radius_in_the_bulk_A": 1.9, "repeat_in_coincidence_cells": 1, "found_by": "A search of 2,551 trials on interatomic potentials, ranked by the learned PET-MAD, varied the grains' slide, the boundary's number of atoms and its repeat, at the crystal's composition. r²SCAN relaxed the lowest candidates, and this is the lowest of those that ended soundly, or the simplest that ties with it."}, "in_the_perfect_crystal": [{"form": "in place of Rh", "r²SCAN": {"site_without_the_guest": {"neighbours": "12 Rh at a mean 2.69 Å", "Voronoi_volume_A3": 13.7}, "guest_to_neighbours_A": {"Rh": [2.67, 2.67, 2.67, 2.67, 2.67, 2.67, 2.67, 2.67, 2.67, 2.67, 2.67, 2.67]}, "guest_Voronoi_volume_A3": 13.5, "largest_move_of_the_host_A": 0.01, "guest_Bader_charge_e": 0.25}}], "at_the_boundary": [{"form": "in place of Rh, 2.8 Å from the plane (the tightest site)", "such_places_per_nm2": 11.31, "r²SCAN": {"site_without_the_guest": {"neighbours": "12 Rh at a mean 2.68 Å", "Voronoi_volume_A3": 13.6}, "guest_to_neighbours_A": {"Rh": [2.62, 2.63, 2.63, 2.66, 2.66, 2.66, 2.67, 2.67, 2.69, 2.69, 2.71, 2.71]}, "guest_Voronoi_volume_A3": 13.4, "largest_move_of_the_host_A": 0.02, "guest_Bader_charge_e": 0.23, "segregation_energy_eV": -0.02}}, {"form": "in place of Rh, 1.4 Å from the plane", "such_places_per_nm2": 11.31, "r²SCAN": {"site_without_the_guest": {"neighbours": "11 Rh at a mean 2.65 Å", "Voronoi_volume_A3": 13.8}, "guest_to_neighbours_A": {"Rh": [2.57, 2.57, 2.6, 2.63, 2.63, 2.64, 2.64, 2.67, 2.67, 2.68, 2.68]}, "guest_Voronoi_volume_A3": 13.6, "largest_move_of_the_host_A": 0.03, "guest_Bader_charge_e": 0.23, "segregation_energy_eV": -0.02}}, {"form": "in place of Rh, 3.6 Å from the plane", "such_places_per_nm2": 11.31, "r²SCAN": {"site_without_the_guest": {"neighbours": "12 Rh at a mean 2.69 Å", "Voronoi_volume_A3": 13.7}, "guest_to_neighbours_A": {"Rh": [2.64, 2.64, 2.65, 2.65, 2.66, 2.66, 2.66, 2.67, 2.67, 2.7, 2.71, 2.75]}, "guest_Voronoi_volume_A3": 13.5, "largest_move_of_the_host_A": 0.02, "guest_Bader_charge_e": 0.24, "segregation_energy_eV": 0.03}}, {"form": "in place of Rh, 0.5 Å from the plane", "such_places_per_nm2": 11.31, "r²SCAN": {"site_without_the_guest": {"neighbours": "10 Rh at a mean 2.65 Å", "Voronoi_volume_A3": 14.6}, "guest_to_neighbours_A": {"Rh": [2.58, 2.58, 2.61, 2.61, 2.62, 2.62, 2.63, 2.68, 2.68, 2.71]}, "guest_Voronoi_volume_A3": 14.2, "largest_move_of_the_host_A": 0.03, "guest_Bader_charge_e": 0.25, "segregation_energy_eV": 0.07}}, {"form": "in place of Rh, 2.0 Å from the plane (the roomiest site)", "such_places_per_nm2": 11.31, "r²SCAN": {"site_without_the_guest": {"neighbours": "11 Rh at a mean 2.70 Å", "Voronoi_volume_A3": 14.8}, "guest_to_neighbours_A": {"Rh": [2.65, 2.66, 2.66, 2.67, 2.67, 2.67, 2.67, 2.68, 2.68, 2.73, 2.76]}, "guest_Voronoi_volume_A3": 14.5, "largest_move_of_the_host_A": 0.02, "guest_Bader_charge_e": 0.24, "segregation_energy_eV": 0.14}}], "lowest_form": {"segregation_energy_eV": {"r²SCAN": -0.02, "PBEsol": -0.02, "RPBE": -0.02}, "agreement": "In r²SCAN, PBEsol and RPBE the value is within 0.05 eV of zero."}, "cohesion": {"method": "The cell is parted at the weakest cut that was found for the clean boundary (others may be as weak) by 13 Å of vacuum, with a dipole correction, and relaxed. The change in the work of separation is the guest's energy on the faces less that in its lowest form at the boundary (Rice and Wang's measure), so a positive one strengthens it and a negative one embrittles it. This is ideal brittle parting, with no plasticity, and it matters only as far as the guest gathers there. r²SCAN relaxed 3 of the potential's forms on the faces.", "lab_check": "This sort passed its lab check, of the sign of a guest's effect on cohesion in metals. Most of those measurements are loose, and the size of the change is unchecked.", "with_the_guest_in_its_lowest_form_on_or_just_under_either_face": {"form": "in place of Rh, 2.2 Å beneath the outermost plane of a face", "r²SCAN": {"site_without_the_guest": {"neighbours": "12 Rh at a mean 2.67 Å", "Voronoi_volume_A3": 13.5}, "guest_to_neighbours_A": {"Rh": [2.56, 2.56, 2.64, 2.65, 2.67, 2.67, 2.68, 2.68, 2.7, 2.7, 2.71, 2.71]}, "guest_Voronoi_volume_A3": 13.3, "largest_move_of_the_host_A": 0.03, "guest_Bader_charge_e": 0.29, "change_in_work_function_eV": -0.03, "segregation_energy_eV": -0.05}, "change_in_work_of_separation_eV_per_guest": {"r²SCAN": -0.03, "PBEsol": -0.03, "RPBE": -0.03}, "at_this_coverage": {"r²SCAN": {"J_m2": -0.01, "percent_of_the_clean_work": -0.2}}, "agreement": "In r²SCAN, PBEsol and RPBE the value is within 0.05 eV of zero."}, "with_the_guest_left_where_that_cut_finds_it": "the same form"}, "structure": {"about": "The lowest form at the boundary, relaxed in r²SCAN, in Å, from the guest outwards. The boundary is normal to z.", "cell": [[5.375, 6.583, 0.0], [-5.375, 6.583, 0.0], [0.0, 0.0, 25.238]], "atoms": "Ru 0.00 0.00 0.00; Rh 0.00 2.20 1.43; Rh 1.34 0.08 2.26; Rh -1.34 0.08 2.26; Rh 0.00 -2.17 -1.53; Rh -1.33 -2.15 0.82; Rh 1.33 -2.15 0.82; Rh 2.67 0.00 -0.02; Rh -2.67 0.00 -0.02; Rh -1.34 0.00 -2.34; Rh 1.34 0.00 -2.34; Rh 1.34 2.20 -0.85; Rh -1.34 2.20 -0.85; Rh 2.69 2.19 1.45; Rh -2.69 2.19 1.45; Rh -2.69 -2.19 -1.54; Rh 2.69 -2.19 -1.54; Rh 0.00 2.19 -3.16; Rh 0.00 -1.11 4.14; Rh 4.03 0.07 2.26; Rh -4.03 0.07 2.26; Rh 0.00 -4.39 1.44; Rh -1.34 -2.19 -3.87; Rh 1.34 -2.19 -3.87; Rh 1.34 -4.37 -0.85; Rh -1.34 -4.37 -0.85; Rh 0.00 4.39 -1.54; Rh 4.03 0.00 -2.35; Rh -4.03 0.00 -2.35; Rh 0.00 0.00 -4.67; Rh -2.69 2.19 -3.16; Rh 2.69 2.19 -3.16; Rh -1.35 4.42 0.82; Rh 1.35 4.42 0.82; Rh 1.34 -3.23 3.33; Rh -1.35 -3.23 3.33; Rh 1.34 3.35 3.33; Rh -1.34 3.35 3.33; Rh 2.69 -1.11 4.14; Rh -2.69 -1.11 4.14; Rh 1.34 1.12 4.77; Rh -1.35 1.12 4.77; Rh -2.69 0.00 -4.68; Rh 2.69 0.00 -4.68; Rh 0.00 -4.40 -3.16; Rh 1.34 4.39 -3.87; Rh -1.35 4.39 -3.87; Rh -1.34 2.19 -5.49; Rh 1.34 2.19 -5.49; Rh 4.03 1.12 4.77; Rh -4.03 1.12 4.77; Rh 0.00 3.28 5.61; Rh 0.00 -3.30 5.61; Rh 0.00 -2.21 -6.18; Rh 0.00 -6.58 -0.02; Rh -1.34 -1.09 6.43; Rh 1.34 -1.09 6.43; Rh 0.00 5.48 4.13; Rh 2.69 3.28 5.61; Rh -2.69 3.28 5.61; Rh -2.68 -2.21 -6.18; Rh 2.69 -2.21 -6.18; Rh -5.37 0.00 -4.67; Rh -1.34 0.00 -7.01; Rh 1.34 0.00 -7.01; Rh -1.34 -4.39 -5.49; Rh 1.34 -4.39 -5.49; Rh 0.00 1.10 7.13; Rh 0.00 4.38 -6.18; Rh 4.03 -1.09 6.43; Rh -4.03 -1.09 6.43; Rh 2.69 1.10 7.13; Rh -2.69 1.10 7.13; Rh -4.03 0.00 -7.01; Rh 4.03 0.00 -7.01; Rh 0.00 2.17 -7.85; Rh -2.69 2.17 -7.85; Rh 2.69 2.17 -7.85; Rh 1.34 3.29 7.94; Rh -1.34 3.29 7.94; Rh 1.34 -3.30 7.94; Rh -1.34 -3.30 7.94; Rh 0.00 -1.10 8.75; Rh -1.34 -2.19 -8.48; Rh 1.35 -2.19 -8.48; Rh 0.00 -5.48 7.13; Rh 0.00 -4.41 -7.85; Rh -2.69 -1.11 8.75; Rh 2.69 -1.10 8.75; Rh 0.00 -0.06 -9.29; Rh -1.34 1.10 9.46; Rh 1.34 1.10 9.46; Rh -1.34 4.39 -8.48; Rh 1.35 4.39 -8.48; Rh -2.69 -0.06 -9.29; Rh 2.69 -0.06 -9.29; Rh 0.00 5.48 8.75; Rh -4.03 1.10 9.46; Rh 4.03 1.10 9.46; Rh 0.00 3.29 10.26; Rh 0.00 -3.29 10.26; Rh 0.00 3.23 -10.36; Rh 0.00 -3.36 -10.36; Rh -2.69 3.29 10.26; Rh 2.69 3.29 10.26; Rh -2.69 3.23 -10.36; Rh 2.69 3.23 -10.36; Rh -1.34 -1.11 11.08; Rh 1.34 -1.11 11.08; Rh -1.34 1.10 -11.17; Rh 1.35 1.10 -11.17; Rh 0.00 6.52 -9.29; Rh 0.00 1.08 11.77; Rh -4.03 -1.10 11.08; Rh 4.03 -1.10 11.08; Rh 0.00 -1.12 -11.79; Rh -4.03 1.10 -11.17; Rh 4.03 1.10 -11.17; Rh -2.69 1.08 11.77; Rh 2.69 1.08 11.77; Rh -2.69 -1.12 -11.79; Rh 2.69 -1.12 -11.79; Rh 0.00 -5.50 11.77; Rh 0.00 5.46 -11.79; Rh -1.34 3.29 12.60; Rh -1.34 -3.29 12.60; Rh 1.35 3.29 12.60; Rh 1.35 -3.29 12.60"}, "run_times": ["relaxations with the learned potential PET-MAD, which propose the guest's sites, 3 runs (108 to 128 atoms): 116 to 219 s each on 16 vCPUs (AMD EPYC).", "r²SCAN relaxation, 11 runs (108 to 128 atoms): 100 to 897 s each on 8 vCPUs (AMD EPYC, Intel Xeon).", "r²SCAN single point, with a search for lower electronic states, in the DFT code, 3 runs (108 to 128 atoms): 33 to 144 s each on one H200.", "PBEsol stresses of the perfect crystal, for its lattice, in the DFT code (1 atoms): 6 s on 16 vCPUs (AMD EPYC).", "PBEsol single point, with a search for lower electronic states, in the DFT code, 2 runs (108 atoms): 144 to 375 s each on 8 vCPUs (AMD EPYC).", "RPBE stresses of the perfect crystal, for its lattice, in the DFT code (1 atoms): 5 s on 16 vCPUs (AMD EPYC).", "RPBE single point, with a search for lower electronic states, in the DFT code, 2 runs (108 atoms): 247 to 387 s each on 8 vCPUs (AMD EPYC).", "r²SCAN single point, with a search for lower electronic states, in the DFT code, 6 runs (128 atoms): 925 to 4,228 s each on 16 vCPUs (AMD EPYC, Intel Xeon).", "PBEsol single point, with a search for lower electronic states, in the DFT code (128 atoms): 21 s on one H100.", "PBEsol single point, with a search for lower electronic states, in the DFT code (128 atoms): 25 s on one H200.", "RPBE single point, with a search for lower electronic states, in the DFT code (128 atoms): 23 s on one H100.", "RPBE single point, with a search for lower electronic states, in the DFT code (128 atoms): 21 s on one H200.", "r²SCAN relaxation (128 atoms): 321 s on 16 vCPUs (AMD EPYC).", "r²SCAN relaxation, 4 runs (128 atoms): 16 to 23 s each on one H100.", "r²SCAN single point, with a search for lower electronic states, in the DFT code (128 atoms): 177 s on one H100.", "PBEsol single point, with a search for lower electronic states, in the DFT code, 2 runs (128 atoms): 509 to 897 s each on 16 vCPUs (AMD EPYC).", "RPBE single point, with a search for lower electronic states, in the DFT code, 2 runs (128 atoms): 710 to 793 s each on 16 vCPUs (AMD EPYC, Intel Xeon)."]}